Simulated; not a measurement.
{"formula": "Sc7Te", "space_group": "Cmcm", "property": "pair of antisites", "of": {"defect": "Sc and Te on each other's sites", "charge": 0}, "method": {"name": "r²SCAN supercell, relaxed in a fixed cell", "program": "dft", "known_error": "It wasn't checked against measurement; in our tests larger cells changed it by up to 0.52 eV, and may change it by more where the two atoms aren't neighbours or leave their sites."}, "notes": ["Two nearby atoms of unlike elements, from among Sc and Te, were exchanged in an antiferromagnetic supercell of 96 atoms that repeats every 10.8 Å, and all atoms were relaxed in the fixed cell.", "An element's sites are numbered in the order in which the structure lists them.", "The values leave out spin–orbit coupling."], "caution": "The crystal's structure or ground state is in some doubt; see the notes after the results.", "values": {"energy_to_exchange_two_nearby_atoms_eV": 1.55}, "structure": {"cell": {"a": 3.613, "b": 11.558, "c": 18.695}, "sites": [["Sc", "4c", 0, 0.0636, 0.25], ["Sc", "8f", 0, 0.1436, 0.0137], ["Sc", "8f", 0, 0.2539, 0.6447], ["Sc", "8f", 0, 0.4812, 0.1076], ["Te", "4c", 0, 0.3526, 0.25]], "relaxed_in": "r²SCAN", "starting_structure": "a guess, made by putting other elements into another crystal's structure, and relaxing or resizing it with learned potentials"}, "ground_state": {"method": "r²SCAN", "program": "dft", "energy_above_hull_meV_per_atom": 22, "magnetic_order": "antiferromagnetic", "kind_of_order_is_decided_in_this_method": false}, "notes_on_the_results": {"notes": ["The cheapest pair is Sc2–Te (5.03 Å), whose exchange takes 1.55 eV.", "The mean distance to the atoms that were nearest to each site goes from 3.21 to 3.14 Å with Te on Sc2's site (10 Sc, which end at 3.07 to 3.28 Å) and from 2.99 to 3.05 Å with Sc on Te's site (8 Sc).", "It has a net moment of 2.81 μB.", "A learned potential (PET-OMat) gave DFT its first guesses, and found no other low minimum by pushing the atoms around this pair, leaving aside any in which it goes back. Also relaxed: Sc2–Te (5.25 Å), 0.06 eV higher; Sc3–Te (2.94 Å), 0.28 eV higher; Sc4–Te (3.05 Å), 0.46 eV higher; Sc1–Te (3.04 Å), 0.82 eV higher; Sc1–Te (3.34 Å), 0.90 eV higher. Part of that comparison is only on the relaxation's coarser k-points.", "The remaining notes are on the crystal's structure and ground state.", "The magnetic order is undecided, since the lowest states are too close to rank with confidence. DFT often gives a metal weak moments that the real one lacks, so this one's may not be real."]}, "run_times": {"this_property": ["The learned potential PET-OMat, relaxations of a supercell with an antisite pair (96 atoms, 6 defect positions): 41 s on 16 vCPUs (AMD EPYC).", "r²SCAN relaxation in a fixed cell, 8 runs (96 atoms, 8 k-points, spin-polarised): from 5.5 min (6 steps) to 18 min (5 steps) on 16 vCPUs (AMD EPYC), summing to 89 min.", "r²SCAN single point, 15 runs (spin-polarised): from 29 s (32 atoms, 24 k-points) to 37 min (96 atoms, 72 k-points) on 16 vCPUs (AMD EPYC), summing to 2.5 h.", "r²SCAN single point (96 atoms, 72 k-points, spin-polarised): 51 min on 32 vCPUs (Intel Xeon).", "Together these used 91 vCPU-hours.", "Its runs, timed or not, include those on the perfect crystal."]}}